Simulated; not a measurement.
{"formula": "Ca5BiP2", "space_group": "I4/mcm", "property": "effective masses", "method": {"name": "r²SCAN+rVV10 without spin–orbit coupling or phonons, as the bare bands' conductivity masses, averaged over each edge's carriers at 300 K", "program": "The DFT code and BoltzTraP2 26.3.1", "known_error": "We have no test on magnets, whose masses depend strongly on the functional."}, "notes": ["A carrier's mass is the harmonic mean over directions.", "The distance to the next band is the least at one k-point, among the states within 0.1 eV of the edge.", "The masses are averaged over magnetic domains.", "The moments are held in their order, which a real crystal may have lost at 300 K. Another order, even of nearly the same energy, can halve or double a heavy mass.", "The remaining notes are on the crystal's structure and ground state.", "r²SCAN+rVV10 can choose the wrong magnetic order, or give one to a crystal that really has none."], "caution": "The crystal's structure or ground state is in some doubt; see the notes after the results.", "structure": {"cell": {"a": 7.952, "c": 13.723}, "sites": [["Ca", "4c", 0, 0, 0], ["Ca", "16l", 0.1498, 0.6498, 0.1308], ["Bi", "4a", 0, 0, 0.25], ["P", "8h", 0.3416, 0.8416, 0]], "relaxed_in": "r²SCAN+rVV10", "starting_structure": "a guess, made by putting other elements into another crystal's structure, and relaxing or resizing it with learned potentials"}, "values": {"electron_mass_mₑ": 0.52, "electron_masses_by_direction_mₑ": {"in the ab plane": 0.42, "along c": 0.99}, "electron_density_of_states_mass_mₑ": 0.61, "effective_density_of_conduction_states_at_300_K_per_cm3": 1.2e+19, "distance_to_the_next_conduction_band_of_its_spin_eV": 0.29, "hole_mass_mₑ": 1.5, "hole_masses_by_direction_mₑ": {"in the ab plane": 2.4, "along c": 0.84}, "hole_density_of_states_mass_mₑ": 1.9, "effective_density_of_valence_states_at_300_K_per_cm3": 6.7e+19, "distance_to_the_next_valence_band_of_its_spin_eV": 0.01}, "ground_state": {"method": "r²SCAN+rVV10", "program": "dft", "energy_above_hull_meV_per_atom": 0, "magnetic_order": "antiferromagnetic"}, "notes_on_the_results": {"notes": ["The magnetic cell is twice as large as the crystal's primitive cell. That folds the bands, so the next band can be the same one, brought from another wavevector.", "The remaining notes are on the crystal's structure and ground state.", "Each spin is spread over several atoms or lies between them. The spin density's absolute value adds up to 0.90 μB per formula unit, and the moments within atomic spheres, without their signs, to 0.16. The state that counts as parallel spins has a net moment of 1.00 μB per formula unit.", "The ground state's band edges weren't searched for again with spin–orbit coupling, so its gap with that may be too wide."]}, "run_times": {"this_property": ["r²SCAN+rVV10 single point with band energies, 6 runs (32 atoms, 64 k-points, spin-polarised): from 1.9 min (bands at 18 k-points) to 7.7 min (bands at 320 k-points) on 16 vCPUs (Intel Xeon), summing to 26 min.", "BoltzTraP2, band interpolation and Boltzmann transport (32 atoms, 8 bands, 563 irreducible k-points): 7 s on 4 vCPUs (AMD EPYC).", "Together these used 7.0 vCPU-hours."]}}